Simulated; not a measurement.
{"formula": "Li3CmSb2", "space_group": "P-3m1", "property": "magnetic ground state among collinear orders", "method": {"name": "r²SCAN", "program": "dft", "known_error": "On compounds of Ce, Yb and the actinides in our tests, it told rightly whether a magnet has a net moment or is an antiferromagnet in 29 of 41, and gave moments to 30 of 43 that have no magnetic order."}, "notes": ["The moments are spins alone, and a site's is that within a sphere whose radius is about 0.4 of its atom's shortest bond.", "The values with spin–orbit coupling rest on a further run, with no atom moved and the spins started along c. All the others leave it out.", "The polarisation is averaged over about 0.1 eV.", "Nearly all the compounds of Cm from which the hull is built are copies of like elements' compounds, so a missing competing phase is likelier than usual.", "r²SCAN can choose the wrong magnetic order in a metal."], "caution": "Some of these results are doubtful; see the notes after them.", "values": {"magnetic_order": "ferromagnetic", "kind_of_order_is_decided_in_this_method": false, "net_moment_μB_per_formula_unit": 7.0, "magnetisation_T": 0.62, "site_moments_μB": {"Cm": 6.91, "Sb": -0.04}, "spin_polarisation_at_fermi_level_percent": 100, "whole_band_gap_of_the_insulating_spin_eV": 1.12, "with_spin_orbit": {"sizes_of_spin_moments_μB": {"Cm": 6.75}, "net_spin_moment_μB_per_formula_unit": 6.84}, "without_it_on_the_same_k_points": {"sizes_of_spin_moments_μB": {"Cm": 6.91}, "net_spin_moment_μB_per_formula_unit": 7.0}, "list_of_orders": [{"order": "parallel spins", "energy_meV_per_magnetic_atom": 0}, {"order": "spins opposed in none of the Cm–Cm pairs at 4.57 Å and all at 7.28 Å", "energy_meV_per_magnetic_atom": 0.6}, {"order": "spins opposed in 2/3 of the Cm–Cm pairs at 4.57 Å and none at 7.28 Å", "energy_meV_per_magnetic_atom": 1.4}, {"order": "spins opposed in 2/3 of the Cm–Cm pairs at 4.57 Å and all at 7.28 Å", "energy_meV_per_magnetic_atom": 1.5}]}, "structure": {"cell": {"a": 4.569, "c": 7.283}, "sites": [["Li", "1a", 0, 0, 0], ["Li", "2d", "1/3", "2/3", 0.1457], ["Cm", "1b", 0, 0, 0.5], ["Sb", "2d", "1/3", "2/3", 0.7518]], "relaxed_in": "r²SCAN", "starting_structure": "a guess, made by putting other elements into another crystal's structure, with its cell estimated from like compounds, by learned potentials and a fit to DFT's volumes"}, "ground_state": {"method": "r²SCAN", "program": "dft", "energy_above_hull_meV_per_atom": 0}, "notes_on_the_results": {"notes": ["By their coarse meshes of k-points, the list's energies can be several meV off.", "The magnetic order is undecided, since the lowest states are too close to rank with confidence. One of them has opposed spins and no net moment, and the values are for another.", "This is the lowest state found from four collinear starts. The list's distances and energies, per Cm, are from rougher runs with fewer k-points, on the structure relaxed from parallel spins. With the full k-points, and relaxed only where that promised a gain, the best other state lies 0.5 meV per Cm higher. The gap depends on the order: in r²SCAN and on the same k-points, another state, with opposed spins and no net moment, has a gap of 0.24 eV.", "It is a half-metal, with its gap in the minority spin."]}}